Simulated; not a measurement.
{"material": "Pmmn TaNi₃(010) on F-43m InP(110)", "family": "metals on semiconductors and insulators", "design": {"substrate": "InP", "film": "TaNi3", "fit": 1}, "method": "One abrupt interface between two stoichiometric slabs in vacuum, at 0 K, with the film strained to the substrate. Indices are on the axes of each space group's standard setting. Each crystal was relaxed beforehand in r²SCAN+rVV10 in VASP. The learned potential PET-MAD ranked its faces and endings, and with D3 chose the arrangement, and but for magnetic metals and some other magnets set the film's thinning and inner displacements and each slab's far face, which DFT holds as they are. r²SCAN+rVV10 in our DFT code (PAW, 480 eV, dipole correction) relaxed up to 6 Å on each side of the interface, and the same atoms of each slab alone, for up to three pairs of endings. The values are those of the pair with the highest work of separation less the cost of its two cuts, which is the potential's less what the bare slabs gain in DFT. Band edges are those of the unstrained bulk crystals in HSE06, plus any spin–orbit shift from r²SCAN in VASP, lined up by the atoms' potentials in each slab's middle, and followed to the interface along any field there.", "check_against_measurements": {"summary": "The barriers were compared with published measurements on 249 pairs, whatever face was measured and with a pair's two barriers related by its measured gap, and were 0.45 eV off for electrons and 0.53 for holes (root mean square), with the largest misses on wide gaps. Their differences between two substrates under one metal beat predicting none, though for electrons only narrowly without the gaps of over 5 eV, but those between two metals on one substrate didn't: they were 0.44 eV off against 0.38, though 70% of those measured at 0.2 eV or more had the right sign. The works were compared with those of 62 pairs, mostly from liquid drops on ceramics or glass and then raised by 28% (the median by which the solid metals' calculated surface energies exceed their liquids' measured surface tensions), and were 0.76 J/m² too high on average, most of all on nitrides, SiC and diamond, and their differences were worse than predicting none (1.04 against 0.54 J/m²). The dipole is unchecked. Where two metals' barriers were calculated to differ by 0.65 eV or more, the measured difference was typically a third of that, so a ranking of metals is the calculation's, and may not hold in real contacts. The 25 electron barriers that were calculated at 0.6 eV or less, with 1.5 eV or more for holes, were 0.5 eV too low on average. About a fifth of the library was added after this comparison: most of its magnets, ordered alloys and semimetals, every crystal of over 24 atoms, and those with Pr, Nd or a noble gas. Eleven electron barriers with those metals, seven of them Cr's, were then 0.77 eV off, or 0.43 without Cr on BN, which was 2.2 eV too low. Three more were stopped unfinished.", "properties": {"electron barrier": {"bar": "missed, with an error in a change of substrate of 0.63 eV, against a bar of 0.40 and 1.31 for predicting no change", "least_change_taken_as_resolved": "0.65 eV"}, "hole barrier": {"bar": "missed, with an error in a change of substrate of 0.80 eV, against a bar of 0.40 and 1.71 for predicting no change", "least_change_taken_as_resolved": "0.8 eV"}}, "failed": {"a barrier's change between two metals on one substrate": "an error of 0.44 eV, against a bar of 0.40 and 0.38 for predicting no change", "work of separation": "an error in a change of 1.04 J/m², against a bar of 0.45 and 0.54 for predicting no change"}}, "known_limit": "Against measurements of liquid metals on crystals with a gap, this method's works of separation did worse than predicting no change. They are those of ideal, clean faces, and can be many times the measured ones, above all on diamond, SiC and nitrides. Our DFT code often warns that a k-mesh, which is shifted off Γ, lacks the crystal's symmetry. For 107 bulk crystals with that warning, the HSE06 gaps were within 0.1 eV of VASP's. Its effect on the slabs is untested.", "warnings": ["Nothing tests how far the two crystals would react in time, or whether this interface could be grown. Other faces, endings or oxygen contents can give very different values."], "caution": "Some of these results are doubtful; see the notes after them.", "substrate": {"formula": "InP", "space_group": "F-43m", "lattice_lengths_A": [5.886, 5.886, 5.886], "face": "(110)", "cells_in_the_ending": 1, "outer_planes_before_relaxing": "InP, InP at 2.1 Å", "on_the_relaxed_bare_face": "each element's outermost atom lies at a depth of 0.0 Å for P and 0.7 Å for In", "hse06_gap_eV": 1.38, "r2scan_rvv10_gap_without_spin_orbit_coupling_eV": 1.06, "spin_orbit_coupling_included": true, "bare_ionisation_energy_eV": 5.61, "bare_electron_affinity_eV": 4.23}, "film": {"formula": "TaNi3", "space_group": "Pmmn", "lattice_lengths_A": [4.198, 5.043, 4.493], "face": "(010)", "cells_in_the_ending": 1, "outer_planes_before_relaxing": "Ni₂, TaNi at 1.3 Å, Ni₂ at 2.5 Å", "on_the_relaxed_bare_face": "each element's outermost atom lies at a depth of 0.0 Å for Ni and 1.2 Å for Ta", "note": "The lattice lengths are the unstrained crystal's, and the bare levels the strained film's.", "bare_work_function_eV": 4.81}, "fit": "4 cells of TaNi₃(010) on 3 of InP(110), with [100] along [1-10], in 73.5 Å² and 146 atoms; the film is strained by −0.9% and −1.7% in the plane and +1.2% along its normal", "values": {"electron_barrier_eV": 0.44, "hole_barrier_eV": 0.94, "work_of_separation_J_per_m2": 3.11, "shortest_distance_across_A": 2.13, "interface_dipole_eV": 0.14}, "standard_errors": {}, "definitions": {"electron_barrier_eV": "The substrate's conduction edge less the Fermi level.", "hole_barrier_eV": "The Fermi level less the substrate's valence edge.", "work_of_separation_J_per_m2": "The energy to part the interface into two relaxed slabs, with the film still strained.", "shortest_distance_across_A": "The shortest distance between an atom of the substrate and one of the film.", "interface_dipole_eV": "How far joining raises the film's levels against the substrate's, from where a common vacuum level puts them."}, "search": ["the learned potential PET-MAD, with D3's dispersion, relaxed 48 placings of 3 pairs of endings, and has a work of separation of 3.10 J/m² for this one", "InP ends, before relaxing and in one cell of its face, in InP, InP at 2.1 Å", "TaNi₃ ends, before relaxing and in one cell of its face, in Ni₂, TaNi at 1.3 Å, Ni₂ at 2.5 Å"], "other_endings": ["in the same DFT with TaNi₃ ending in TaNi, Ni₂ at 1.3 Å, TaNi at 2.5 Å, which ranks 0.47 J/m² behind: electron barrier 0.56 eV, hole barrier 0.83 eV, dipole −0.93 eV and work of separation 2.65 J/m², with a bare work function of 3.86 eV for TaNi₃ and Ni–P nearest across (its joined cell's furthest atom, of P, moved 2.29 Å; less sure, for a rearranged joined cell and the start of a reaction or of mixing)", "in the same DFT with TaNi₃ ending in Ni, TaNi at 1.3 Å, Ni₂ at 2.5 Å (the cut goes through a plane of Ni₂, and leaves it partly filled, with Ni), which ranks 0.55 J/m² behind: electron barrier 0.32 eV, hole barrier 1.06 eV, dipole −0.09 eV and work of separation 2.82 J/m², with a bare work function of 4.46 eV for TaNi₃ and Ni–P nearest across (its joined cell's furthest atom, of P, moved 1.66 Å; less sure, for a rearranged joined cell and the start of a reaction or of mixing)"], "bonding": "shortest distance across 2.13 Å (Ni–P, the film's atom first); contacts within 1.17 times their covalent radii and 0.7 Å of both atoms' shortest: Ni–P 16.3 per nm² at 2.13–2.48 Å, Ni–In 20.4 per nm² at 2.49–2.95 Å, Ta–P 4.1 per nm² at 2.57–2.76 Å, Ta–In 1.4 per nm² at 2.89 Å", "structure": {"cell_A": [[4.162, 0.0, 0.0], [0.0, 17.658, 0.0], [0.0, 0.0, 48.0]], "symbols": "In P In P In P In P In P In P In P In P In P In P In P In P In P In P In P In P In P In P In P In P In P In P In P In P In P In P In P In P In P In P In P In P In P Ta Ni Ni Ni Ta Ni Ni Ni Ta Ni Ni Ni Ta Ni Ni Ni Ta Ni Ni Ni Ta Ni Ni Ni Ta Ni Ni Ni Ta Ni Ni Ni Ta Ni Ni Ni Ta Ni Ni Ni Ta Ni Ni Ni Ta Ni Ni Ni Ta Ni Ni Ni Ta Ni Ni Ni Ta Ni Ni Ni Ta Ni Ni Ni Ta Ni Ni Ni Ta Ni Ni Ni Ta Ni Ni Ni Ta Ni Ni Ni", "substrate_atoms": 66, "positions_from_the_learned_potential_A": [[4.16, 17.24, 7.68], [2.08, 4.23, 7.02], [2.08, 2.93, 9.24], [0.0, 1.47, 9.34], [0.0, 17.64, 11.44], [2.08, 4.38, 11.38], [2.08, 2.94, 13.48], [0.0, 1.47, 13.48], [0.0, 0.0, 15.56], [2.08, 4.41, 15.56], [2.08, 2.94, 17.64], [0.0, 1.47, 17.64], [0.0, 0.0, 19.73], [2.08, 4.41, 19.73], [2.08, 2.94, 21.81], [0.0, 1.47, 21.81], [0.06, 0.01, 23.85], [2.07, 4.33, 24.04], [2.28, 2.94, 26.3], [0.18, 1.37, 25.94], [0.1, 17.45, 27.94], [0.74, 3.49, 28.79], [4.16, 5.47, 7.68], [2.08, 10.12, 7.02], [2.08, 8.82, 9.24], [0.0, 7.35, 9.34], [0.0, 5.87, 11.44], [2.08, 10.27, 11.38], [2.08, 8.83, 13.48], [0.0, 7.36, 13.48], [0.0, 5.89, 15.56], [2.08, 10.3, 15.56], [2.08, 8.83, 17.64], [0.0, 7.36, 17.64], [0.0, 5.89, 19.73], [2.08, 10.3, 19.73], [2.08, 8.83, 21.81], [0.0, 7.36, 21.81], [4.14, 5.83, 23.9], [2.02, 10.35, 23.82], [1.92, 8.98, 25.92], [4.0, 7.49, 25.85], [3.05, 6.65, 28.03], [2.2, 10.23, 28.2], [4.16, 11.35, 7.68], [2.08, 16.01, 7.02], [2.08, 14.7, 9.24], [0.0, 13.24, 9.34], [0.0, 11.75, 11.44], [2.08, 16.15, 11.38], [2.08, 14.72, 13.48], [0.0, 13.24, 13.48], [0.0, 11.77, 15.56], [2.08, 16.19, 15.56], [2.08, 14.72, 17.64], [0.0, 13.24, 17.64], [0.0, 11.77, 19.73], [2.08, 16.19, 19.73], [2.08, 14.72, 21.81], [0.0, 13.24, 21.81], [4.11, 11.76, 23.82], [2.14, 16.21, 23.86], [2.14, 14.68, 25.87], [0.06, 13.23, 25.84], [0.09, 12.38, 28.19], [2.19, 15.49, 28.35], [2.24, 11.07, 40.88], [0.16, 8.06, 40.98], [2.24, 8.81, 39.76], [0.16, 10.19, 39.76], [0.16, 7.98, 38.49], [2.24, 10.91, 38.47], [0.16, 10.21, 37.19], [2.24, 8.8, 37.18], [2.24, 11.03, 35.91], [0.16, 8.1, 35.92], [2.27, 8.8, 34.64], [0.17, 10.21, 34.6], [0.21, 8.0, 33.31], [2.25, 10.87, 33.29], [0.18, 10.19, 31.98], [2.29, 8.74, 32.03], [2.24, 11.04, 30.7], [0.28, 7.96, 30.72], [2.3, 8.62, 29.63], [0.18, 10.11, 29.4], [2.24, 15.48, 40.88], [0.16, 12.47, 40.98], [2.24, 13.22, 39.76], [0.16, 14.61, 39.76], [0.16, 12.39, 38.49], [2.24, 15.33, 38.47], [0.16, 14.63, 37.19], [2.24, 13.21, 37.18], [2.24, 15.44, 35.91], [0.16, 12.51, 35.92], [2.24, 13.19, 34.63], [0.15, 14.61, 34.62], [0.16, 12.37, 33.3], [2.22, 15.31, 33.39], [0.13, 14.64, 32.08], [2.23, 13.2, 32.07], [2.2, 15.5, 30.92], [0.14, 12.57, 30.73], [2.2, 13.45, 29.58], [0.12, 14.89, 29.38], [2.24, 2.24, 40.88], [0.16, 16.89, 40.98], [2.24, 17.64, 39.76], [0.16, 1.36, 39.76], [0.16, 16.8, 38.49], [2.24, 2.08, 38.47], [0.16, 1.38, 37.19], [2.24, 17.63, 37.18], [2.24, 2.2, 35.91], [0.16, 16.93, 35.92], [2.23, 17.62, 34.65], [0.15, 1.37, 34.66], [0.13, 16.81, 33.34], [2.21, 2.07, 33.4], [0.09, 1.42, 32.16], [2.19, 0.03, 32.09], [2.12, 2.27, 30.86], [0.11, 17.04, 30.79], [2.18, 17.61, 29.56], [0.04, 1.61, 29.67], [2.24, 6.65, 40.88], [0.16, 3.64, 40.98], [2.24, 4.39, 39.76], [0.16, 5.78, 39.76], [0.16, 3.56, 38.49], [2.24, 6.5, 38.47], [0.16, 5.8, 37.19], [2.24, 4.38, 37.18], [2.24, 6.61, 35.91], [0.16, 3.68, 35.92], [2.24, 4.4, 34.7], [0.18, 5.82, 34.66], [0.15, 3.55, 33.43], [2.3, 6.51, 33.39], [0.29, 5.77, 32.18], [2.24, 4.35, 32.25], [2.49, 6.4, 30.85], [0.0, 3.73, 30.9], [2.79, 4.11, 28.73], [0.65, 5.6, 29.55]], "relaxed_positions_A": [[4.16, 17.24, 7.68], [2.08, 4.23, 7.02], [2.08, 2.93, 9.24], [0.0, 1.47, 9.34], [0.0, 17.64, 11.44], [2.08, 4.38, 11.38], [2.08, 2.94, 13.48], [0.0, 1.47, 13.48], [0.0, 0.0, 15.56], [2.08, 4.41, 15.56], [2.08, 2.94, 17.64], [0.0, 1.47, 17.64], [0.0, 0.0, 19.73], [2.08, 4.41, 19.73], [2.08, 2.94, 21.81], [0.0, 1.47, 21.81], [0.06, 0.01, 23.86], [2.05, 4.33, 24.03], [2.31, 2.94, 26.3], [0.2, 1.36, 25.96], [0.08, 17.46, 27.97], [0.8, 3.51, 28.8], [4.16, 5.47, 7.68], [2.08, 10.12, 7.02], [2.08, 8.82, 9.24], [0.0, 7.35, 9.34], [0.0, 5.87, 11.44], [2.08, 10.27, 11.38], [2.08, 8.83, 13.48], [0.0, 7.36, 13.48], [0.0, 5.89, 15.56], [2.08, 10.3, 15.56], [2.08, 8.83, 17.64], [0.0, 7.36, 17.64], [0.0, 5.89, 19.73], [2.08, 10.3, 19.73], [2.08, 8.83, 21.81], [0.0, 7.36, 21.81], [4.12, 5.83, 23.9], [2.01, 10.35, 23.82], [1.92, 9.0, 25.94], [3.99, 7.49, 25.87], [2.98, 6.6, 28.02], [2.19, 10.22, 28.23], [4.16, 11.35, 7.68], [2.08, 16.01, 7.02], [2.08, 14.7, 9.24], [0.0, 13.24, 9.34], [0.0, 11.75, 11.44], [2.08, 16.15, 11.38], [2.08, 14.72, 13.48], [0.0, 13.24, 13.48], [0.0, 11.77, 15.56], [2.08, 16.19, 15.56], [2.08, 14.72, 17.64], [0.0, 13.24, 17.64], [0.0, 11.77, 19.73], [2.08, 16.19, 19.73], [2.08, 14.72, 21.81], [0.0, 13.24, 21.81], [4.1, 11.76, 23.83], [2.14, 16.21, 23.87], [2.14, 14.69, 25.89], [0.05, 13.23, 25.88], [0.08, 12.38, 28.24], [2.19, 15.45, 28.39], [2.25, 11.07, 40.91], [0.16, 8.06, 41.01], [2.24, 8.81, 39.8], [0.16, 10.19, 39.8], [0.16, 7.98, 38.53], [2.24, 10.91, 38.51], [0.17, 10.21, 37.23], [2.25, 8.8, 37.21], [2.25, 11.03, 35.95], [0.17, 8.1, 35.95], [2.27, 8.8, 34.66], [0.17, 10.21, 34.65], [0.21, 8.01, 33.35], [2.25, 10.86, 33.33], [0.17, 10.2, 32.01], [2.29, 8.73, 32.05], [2.24, 11.02, 30.73], [0.25, 7.98, 30.75], [2.26, 8.57, 29.63], [0.16, 10.09, 29.44], [2.25, 15.48, 40.91], [0.16, 12.48, 41.01], [2.24, 13.22, 39.8], [0.16, 14.61, 39.8], [0.16, 12.39, 38.53], [2.24, 15.33, 38.51], [0.17, 14.63, 37.23], [2.25, 13.21, 37.21], [2.25, 15.44, 35.95], [0.17, 12.51, 35.95], [2.24, 13.19, 34.65], [0.16, 14.61, 34.66], [0.16, 12.36, 33.35], [2.22, 15.31, 33.42], [0.13, 14.64, 32.11], [2.23, 13.19, 32.11], [2.2, 15.51, 30.96], [0.14, 12.58, 30.79], [2.19, 13.42, 29.61], [0.11, 14.89, 29.41], [2.25, 2.24, 40.91], [0.16, 16.89, 41.01], [2.24, 17.64, 39.8], [0.16, 1.36, 39.8], [0.16, 16.81, 38.53], [2.24, 2.08, 38.51], [0.17, 1.38, 37.23], [2.25, 17.63, 37.21], [2.25, 2.2, 35.95], [0.17, 16.93, 35.95], [2.23, 17.62, 34.68], [0.15, 1.36, 34.69], [0.14, 16.81, 33.37], [2.22, 2.08, 33.43], [0.1, 1.42, 32.18], [2.2, 0.03, 32.14], [2.14, 2.28, 30.88], [0.1, 17.06, 30.81], [2.16, 17.62, 29.58], [0.03, 1.63, 29.66], [2.25, 6.65, 40.91], [0.16, 3.65, 41.01], [2.24, 4.39, 39.8], [0.16, 5.78, 39.8], [0.16, 3.56, 38.53], [2.24, 6.5, 38.51], [0.17, 5.8, 37.23], [2.25, 4.39, 37.21], [2.25, 6.62, 35.95], [0.17, 3.68, 35.95], [2.25, 4.4, 34.73], [0.18, 5.82, 34.68], [0.16, 3.54, 33.45], [2.3, 6.52, 33.41], [0.3, 5.78, 32.2], [2.25, 4.36, 32.3], [2.51, 6.36, 30.86], [0.01, 3.77, 30.89], [2.86, 4.05, 28.69], [0.68, 5.63, 29.5]], "largest_force_eV_per_A": 0.012}, "notes_on_the_results": {"warnings": ["The joined cell has rearranged, moving an atom of P in InP by 1.7 Å, and another search could end elsewhere.", "The crystals have begun to react or mix, and the values include that. These atoms have lost at least half of their shortest bonds to their own crystal, and are bonded to the other: 1 P of InP (from In to Ni) and 1 In of InP (from P to Ni)."]}, "run_times": ["structure search with the learned potential PET-MAD and D3 (146 atoms): 391 s on 16 vCPUs (AMD EPYC).", "r²SCAN+rVV10 potentials and edges of a bulk crystal in our DFT code (2 atoms): 13 s on 16 vCPUs (Intel Xeon).", "HSE06 band edges of a bulk crystal in our DFT code (2 atoms): 19 s on 16 vCPUs (Intel Xeon).", "r²SCAN+rVV10 relaxation of a slab in our DFT code, 7 runs (66 to 146 atoms): 119 to 1,928 s each on 16 vCPUs (Intel Xeon).", "r²SCAN+rVV10 single point of a slab in our DFT code, 7 runs (66 to 146 atoms): 73 to 602 s each on 16 vCPUs (Intel Xeon)."]}